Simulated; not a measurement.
{"reaction": "HfCp2Cl2 + SiH(NH2)3 → HfHCpCl2 + Si(NH2)3(cyclo[CHCHCHCHCH])", "site": "SiH(NH2)3 stands for a hydride on nitride. The surface is silicon nitride.", "what": "Exchange. It breaks Hf–C and Si–H, and makes Hf–H and Si–C.", "abbreviations": {"Cp": "cyclopentadienyl, C5H5"}, "about": "In area-selective deposition, unwanted growth often starts at a few sites or flaws of the surface that should stay bare. This is one first reaction at such a site, of a precursor, a fragment of one, an inhibitor, a co-reactant or a by-product. The second reactant is a small molecule that stands for one site of a surface, and its other groups only cap the bonds that would go on into the solid. It's free in the gas, so it lacks the solid's stiffness, crowding and neighbouring sites, and a cap that bends round and binds can set a value or a trend. Each molecule is taken as a monomer, though some dimerise, as many of Al's do. The entropies and rates are those of two free molecules, so they don't give a chance of sticking to a surface. The reaction was listed by rule, so the same pair may react faster in another way, and its molecules may never have been made. A complex may be held by a cap, and needn't be the lowest. Formulas show which atoms were joined at the start, and no multiple bonds.", "method": {"program": "PySCF 2.15.1, in Gaussian basis sets with density fitting. Elements beyond Kr have scalar-relativistic core potentials, and lighter ones no relativity.", "search": "The learned potential OrbMol-v2 searched each molecule's shapes, conformers and spins. It sought the path from random guesses with the bonds half made, and by drawing the free molecules together, and followed each saddle down on both sides. Isomers of one complex are taken to interconvert freely.", "structures": "The lowest few forms of each molecule and the lowest path's saddles were relaxed in ωB97X-D3(BJ), in def2-TZVP with def2-SVP on C and H. So were that path's intermediates, and the reactants' complex and the deepest one where the potential binds them by over 34 kJ/mol, in one whole spin. That functional also gave the harmonic vibrations (by finite differences), the dipoles, the Mayer bond orders and the Hirshfeld charges, whose free atoms are spherical, spin-restricted Hartree–Fock ones.", "energies": "Single points on those structures in def2-TZVPD, with no counterpoise correction. ωB97M-V is the main method, and each molecule has the spin that is lowest in it. Open shells are unrestricted, and so is a singlet saddle, pair's complex or molecule with a partly filled d shell, where ωB97X-D3(BJ) finds that lower. Those states were tested for stability only in that functional, from which the others start. The d⁰ molecules of Cr, Ru and Os were tested too, unless a doubt says otherwise, but are taken as open shells only where all four functionals prefer that by 8 kJ/mol or more, since exact exchange favours it. Other singlet molecules are restricted and untested. r²SCAN has no exact exchange, and usually puts barriers too low. Spin–orbit coupling is left out, but for the levels of free O, OH and halogen atoms, which are from separate first-order PBE0 runs in our DFT code.", "thermal_terms": "Ideal gases at 1 bar, of rigid rotors with unscaled harmonic vibrations, each in one conformer. The entropy of modes under about 100 cm⁻¹ is damped by Grimme's formula. All the methods share these terms.", "rates": "Transition-state theory from the free reactants over each saddle, with Eckart's tunnelling. That is in series with their meeting, as hard spheres 5 Å across, and with the products' parting, by detailed balance with such a meeting (or for a single product, with its falling apart at kT/h). They're forward rates, in the limit of high pressure, with any complex in a steady state. An error of 10 kJ/mol changes one eightfold at 300 °C. The shared entropies' error can be tenfold too, and isn't in the spread."}, "known_errors": ["Against measurements on small molecules, ωB97M-V missed three of our five marks. Its reaction enthalpies are off by 7 kJ/mol on average (8%) in 27 cases with no transition metal, which passed, and by 20 (24%) in 14 with one, which missed. Its 16 rates of abstraction are off threefold on average, which passed. Its 12 other rates are off twentyfold, and their changes between like cases by 106%, which missed. The worst are its only two of transition metals: Ti(NMe2)4 with NH3 is ten million times too slow, for no known reason, and Fe(CO)4 with H2, which changes spin, 20,000 times too fast. Its 20 activation energies are off by 7 kJ/mol (42%), which missed. In that order CCSD(T), which lacks that Ti case, is off by 6%, 16%, elevenfold, eightfold and 21%. Four more cases have no calculated rate. Nearly all the rates are of silanes and germanes, and none is of Mo, W, Ru, Rh or Ir, nor of an exchange between centres, a silylation, an addition to an oxo or a transfer of O.", "In 47 random cases with a rate, most of them small, a separate search from other random starts gave one over ten times higher in 1 (2%), by 300,000 times, and over ten times lower in 2.", "DFT refines only the potential's lowest saddle for a stage, unless that fails. ", "No site's model was checked against a measurement on a surface. So a small difference between two sites may be chance."], "molecules": {"HfCp2Cl2": {"spin": "singlet", "reacting_bonds": ["Hf–C 2.48 Å, order 0.39; summed over that group's 5 donor atoms, 1.80"], "charges_e": ["Hf +0.51"], "dipole_D": 4.73, "symmetry_number": 2}, "SiH(NH2)3": {"spin": "singlet", "reacting_bonds": ["Si–H 1.49 Å, order 0.95"], "charges_e": ["Si +0.42"], "dipole_D": 1.11, "symmetry_number": 1}, "HfHCpCl2": {"spin": "singlet", "reacting_bonds": ["Hf–H 1.83 Å, order 0.97"], "charges_e": ["Hf +0.54"], "dipole_D": 3.8, "symmetry_number": 1}, "Si(NH2)3(cyclo[CHCHCHCHCH])": {"spin": "singlet", "reacting_bonds": ["Si–C 1.91 Å, order 0.92"], "charges_e": ["Si +0.45"], "dipole_D": 1.3, "symmetry_number": 1}}, "reaction_enthalpy_at_298_K_kJ_mol": {"ωB97M-V": 149.1, "PW6B95-D3(BJ)": 163.1, "PBE0-D3(BJ)": 145.4, "r²SCAN-D4": 141.6, "range": "21.5 kJ/mol, 14% of their mean size", "signs": "agree"}, "of_which_zero_point_kJ_mol": -10.1, "reaction_entropy_at_298_K_J_mol_K": 34.4, "ωB97M-V_reaction_free_energy_at_1_bar_kJ_mol": {"100 °C": 136.7, "200 °C": 133.9, "300 °C": 131.1, "400 °C": 128.3}, "paths": [{"whole_spin": "singlet", "tries": 200, "path": "The lowest found. A lower one may exist.", "stages": [{"saddle_between": "the reactants' complex and the products' complex, by descents on the potential, whose saddle is like this one", "imaginary_mode_cm-1": "157i", "enthalpy_over_the_free_reactants_at_298_K_kJ_mol": {"ωB97M-V": 167.4, "PW6B95-D3(BJ)": 162.6, "PBE0-D3(BJ)": 153.7, "r²SCAN-D4": 152.4, "range": "15.0 kJ/mol, 9% of their mean size", "signs": "agree"}, "of_which_zero_point_kJ_mol": 1.3, "entropy_at_298_K_J_mol_K": -195.1, "parting": ["Hf–C 2.49 Å, order 0.44; summed over that group's 5 donor atoms, 0.91", "Si–H 1.67 Å, order 0.40"], "forming": ["Hf–H 1.94 Å, order 0.51", "Si–C 2.23 Å, order 0.51"], "other_bonds_between_the_two": ["Hf–Si 3.61 Å, order 0.15"], "charge_on_the_first_reactants_atoms_e": 0.09, "structure_Å": "Hf 0.00 0.00 0.00; C 1.24 0.24 -2.15; H 1.61 1.23 -2.40; C -0.03 -0.28 -2.48; H -0.81 0.24 -3.04; C -0.15 -1.57 -1.91; H -1.03 -2.21 -1.97; C 1.07 -1.86 -1.24; H 1.30 -2.77 -0.68; C 1.92 -0.74 -1.38; H 2.92 -0.63 -0.95; C 0.98 -0.85 2.12; H 1.96 -0.48 1.80; C -0.11 -0.03 2.62; H -0.12 1.06 2.67; C -1.07 -0.88 3.16; H -2.01 -0.57 3.62; C -0.64 -2.24 2.95; H -0.99 -3.09 3.54; C 0.65 -2.19 2.35; H 1.27 -3.06 2.11; Cl 1.34 1.95 0.52; Cl -2.01 1.20 -0.40; N -1.30 -3.87 0.30; H -1.78 -4.74 0.16; H -0.65 -3.66 -0.44; Si -2.06 -2.68 1.29; H -1.07 -1.51 0.60; N -3.00 -3.79 2.25; H -3.65 -3.41 2.93; H -2.55 -4.61 2.64; N -3.34 -1.62 0.92; H -3.24 -0.72 0.48; H -4.30 -1.91 1.04"}], "lowest_complexes_found": [{"what": "the products' complex", "enthalpy_over_the_free_reactants_at_298_K_kJ_mol": {"ωB97M-V": 63.2, "PW6B95-D3(BJ)": 75.4, "PBE0-D3(BJ)": 58.4, "r²SCAN-D4": 62.6, "range": "17.0 kJ/mol, 26% of their mean size", "signs": "agree"}, "entropy_at_298_K_J_mol_K": -174.8, "parting": ["Hf–C 3.95 Å, order 0.02", "Si–H 2.87 Å, order 0.04"], "forming": ["Hf–H 1.84 Å, order 0.91", "Si–C 1.89 Å, order 0.96"], "other_bonds_between_the_two": ["Hf–N 2.36 Å, order 0.43"], "charge_on_the_first_reactants_atoms_e": -0.1}]}], "rates": {"°C": [100, 200, 300, 400], "log10_rate_constant_cm3_per_molecule_and_s": {"ωB97M-V": [-40.1, -35.0, -31.7, -29.3], "PW6B95-D3(BJ)": [-39.4, -34.5, -31.2, -28.9], "PBE0-D3(BJ)": [-38.2, -33.5, -30.4, -28.2], "r²SCAN-D4": [-38.0, -33.4, -30.3, -28.1], "range": [2.1, 1.6, 1.4, 1.2]}, "ωB97M-V_log10_chance_per_collision": [-30.5, -25.5, -22.2, -19.8], "ωB97M-V_limited_at_300_°C_by": "a saddle", "ωB97M-V_tunnelling_factor_at_the_highest_saddle": [1.0, 1.0, 1.0, 1.0]}, "run_times": ["search over shapes, conformers and spins, with the learned potential OrbMol-v2, 4 runs (11 to 23 atoms): 30 to 182 s each on 4 vCPUs (AMD EPYC).", "ωB97X-D3(BJ) relaxations and vibrations, and single points in four functionals, in PySCF (23 atoms): 2,091 s on 16 vCPUs (AMD EPYC).", "ωB97X-D3(BJ) relaxations and vibrations, and single points in four functionals, in PySCF, 3 runs (11 to 20 atoms): 147 to 1,189 s each on 8 vCPUs (AMD EPYC).", "search for a reaction's path, with the learned potential OrbMol-v2, 2 runs (34 atoms): 1,347 to 1,916 s each on 16 vCPUs (AMD EPYC, Intel Xeon).", "ωB97X-D3(BJ) saddle search and vibrations, and single points in four functionals, in PySCF (34 atoms): 6,072 s on 32 vCPUs (Intel Xeon).", "ωB97X-D3(BJ) relaxation of a complex, its vibrations, and single points in four functionals, in PySCF (34 atoms): 6,535 s on 32 vCPUs (AMD EPYC)."]}